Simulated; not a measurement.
{"formula": "TeSO4", "space_group": "Ima2", "property": "infrared spectrum", "method": {"name": "r²SCAN, from the harmonic vibrations at Γ and the Born charges", "program": "dft", "known_error": "In our tests of r²SCAN on 200 measured infrared and Raman lines of 41 crystals, half of the frequencies were within 1.6% and nine in ten within 7%, soft ones worst, but no intensity was compared with a measurement."}, "notes": ["By symmetry, the optical modes are 7A2, seen in Raman spectra alone; and 10A1 + 6B1 + 10B2, seen in both Raman and infrared spectra.", "Only a few kinds of bond are examined in naming a mode's motion, so it may also stretch others.", "The lines are at their harmonic, transverse frequencies, and a negative one is imaginary. Stability away from Γ wasn't calculated. Intensities are areas, averaged over directions and for a mole of the formula as it's written. A relative one has the largest as 100, and is null where symmetry forbids the line. Brackets give the direction of the field that is absorbed. Only the main shares of the kinetic energy are given.", "The values leave out spin–orbit coupling.", "The remaining notes are on the crystal's structure and ground state.", "The gap in r²SCAN is typically 20 to 30% too narrow, by our tests.", "With spin–orbit coupling a gap in r²SCAN is usually too narrow, so it needn't be nearer the real one than the gap without."], "caution": "Some of these results are doubtful; see the notes after them.", "values": {"infrared_active_lines": 26, "strongest_line_cm-1": null, "as_calculated_for_the_unstable_structure": {"strongest_line_cm-1": 707, "its_intensity_km_per_mol": 2207, "total_intensity_km_per_mol": 7793, "highest_polar_longitudinal_frequency_cm-1": 1009, "lines": [{"frequency_cm-1": -48, "symmetry": "B1 (∥ a)", "relative_intensity": 17, "raman_active": true, "kinetic_energy": "O 79%, S 15%", "motion": "turns SO₃ groups"}, {"frequency_cm-1": 51, "symmetry": "A2", "relative_intensity": null, "raman_active": true, "kinetic_energy": "O 62%, Te 28%"}, {"frequency_cm-1": 84, "symmetry": "A2", "relative_intensity": null, "raman_active": true, "kinetic_energy": "Te 39%, O 36%, S 25%"}, {"frequency_cm-1": 116, "symmetry": "B2 (∥ b)", "relative_intensity": 0, "raman_active": true, "kinetic_energy": "O 50%, S 40%", "motion": "shifts SO₃ groups"}, {"frequency_cm-1": 125, "symmetry": "B1 (∥ a)", "relative_intensity": 41, "raman_active": true, "kinetic_energy": "O 72%, Te 26%"}, {"frequency_cm-1": 130, "symmetry": "B2 (∥ b)", "relative_intensity": 6, "raman_active": true, "kinetic_energy": "O 59%, Te 32%"}, {"frequency_cm-1": 131, "symmetry": "A1 (∥ c)", "relative_intensity": 0, "raman_active": true, "kinetic_energy": "O 65%, S 18%, Te 17%", "motion": "shifts SO₃ groups"}, {"frequency_cm-1": 135, "symmetry": "A2", "relative_intensity": null, "raman_active": true, "kinetic_energy": "O 75%, Te 25%", "motion": "turns SO₃ groups"}, {"frequency_cm-1": 143, "symmetry": "A1 (∥ c)", "relative_intensity": 2, "raman_active": true, "kinetic_energy": "Te 38%, O 35%, S 27%"}, {"frequency_cm-1": 149, "symmetry": "A2", "relative_intensity": null, "raman_active": true, "kinetic_energy": "O 94%"}, {"frequency_cm-1": 181, "symmetry": "B2 (∥ b)", "relative_intensity": 6, "raman_active": true, "kinetic_energy": "Te 57%, O 31%"}, {"frequency_cm-1": 201, "symmetry": "A1 (∥ c)", "relative_intensity": 0, "raman_active": true, "kinetic_energy": "Te 54%, O 30%, S 16%"}, {"frequency_cm-1": 202, "symmetry": "B1 (∥ a)", "relative_intensity": 38, "raman_active": true, "kinetic_energy": "O 92%", "motion": "turns SO₃ groups"}, {"frequency_cm-1": 247, "symmetry": "B2 (∥ b)", "relative_intensity": 12, "raman_active": true, "kinetic_energy": "O 57%, Te 36%", "motion": "turns SO₃ groups"}, {"frequency_cm-1": 257, "symmetry": "A1 (∥ c)", "relative_intensity": 3, "raman_active": true, "kinetic_energy": "O 73%", "motion": "turns SO₃ groups"}, {"frequency_cm-1": 289, "symmetry": "A2", "relative_intensity": null, "raman_active": true, "kinetic_energy": "O 100%"}, {"frequency_cm-1": 305, "symmetry": "B1 (∥ a)", "relative_intensity": 0, "raman_active": true, "kinetic_energy": "O 98%"}, {"frequency_cm-1": 420, "symmetry": "A1 (∥ c)", "relative_intensity": 3, "raman_active": true, "kinetic_energy": "O 84%, Te 16%"}, {"frequency_cm-1": 421, "symmetry": "B1 (∥ a)", "relative_intensity": 0, "raman_active": true, "kinetic_energy": "O 86%", "motion": "bends SO₃ groups"}, {"frequency_cm-1": 460, "symmetry": "A2", "relative_intensity": null, "raman_active": true, "kinetic_energy": "O 89%", "motion": "bends SO₃ groups"}, {"frequency_cm-1": 461, "symmetry": "B2 (∥ b)", "relative_intensity": 11, "raman_active": true, "kinetic_energy": "O 97%"}, {"frequency_cm-1": 483, "symmetry": "B2 (∥ b)", "relative_intensity": 19, "raman_active": true, "kinetic_energy": "O 78%, S 21%", "motion": "bends SO₃ groups"}, {"frequency_cm-1": 484, "symmetry": "A1 (∥ c)", "relative_intensity": 0, "raman_active": true, "kinetic_energy": "O 87%", "motion": "bends SO₃ groups"}, {"frequency_cm-1": 596, "symmetry": "A1 (∥ c)", "relative_intensity": 22, "raman_active": true, "kinetic_energy": "O 73%, S 24%", "motion": "bends SO₃ groups"}, {"frequency_cm-1": 617, "symmetry": "B2 (∥ b)", "relative_intensity": 2, "raman_active": true, "kinetic_energy": "O 63%, S 37%", "motion": "bends SO₃ groups"}, {"frequency_cm-1": 638, "symmetry": "A1 (∥ c)", "relative_intensity": 6, "raman_active": true, "kinetic_energy": "O 85%", "motion": "stretches Te–O"}, {"frequency_cm-1": 701, "symmetry": "A2", "relative_intensity": null, "raman_active": true, "kinetic_energy": "S 52%, O 44%", "motion": "stretches S–O antisymmetrically"}, {"frequency_cm-1": 707, "symmetry": "B1 (∥ a)", "relative_intensity": 100, "raman_active": true, "kinetic_energy": "S 51%, O 46%", "motion": "stretches S–O antisymmetrically"}, {"frequency_cm-1": 708, "symmetry": "B2 (∥ b)", "relative_intensity": 27, "raman_active": true, "kinetic_energy": "O 91%", "motion": "stretches Te–O"}, {"frequency_cm-1": 868, "symmetry": "A1 (∥ c)", "relative_intensity": 10, "raman_active": true, "kinetic_energy": "O 67%, S 33%", "motion": "stretches S–O antisymmetrically"}, {"frequency_cm-1": 916, "symmetry": "B2 (∥ b)", "relative_intensity": 4, "raman_active": true, "kinetic_energy": "O 76%, S 23%", "motion": "stretches S–O"}, {"frequency_cm-1": 951, "symmetry": "B2 (∥ b)", "relative_intensity": 22, "raman_active": true, "kinetic_energy": "O 70%, S 29%", "motion": "stretches S–O"}, {"frequency_cm-1": 966, "symmetry": "A1 (∥ c)", "relative_intensity": 0, "raman_active": true, "kinetic_energy": "O 73%, S 27%", "motion": "stretches S–O"}]}}, "structure": {"cell": {"a": 6.582, "b": 12.259, "c": 4.478}, "sites": [["Te", "4b", 0.25, 0.1373, 0], ["S", "4b", 0.25, 0.6253, 0.2722], ["O", "4b", 0.25, 0.2012, 0.6138], ["O", "4b", 0.25, 0.5056, 0.1798], ["O", "8c", 0.072, 0.636, 0.5011]], "relaxed_in": "r²SCAN", "starting_structure": "a guess, made by putting other elements into another crystal's structure, and relaxing or resizing it with learned potentials"}, "ground_state": {"method": "r²SCAN", "program": "dft", "energy_above_hull_meV_per_atom": 92, "magnetic_order": "none"}, "notes_on_the_results": {"notes": ["No line or strength counts as a value, since the structure is unstable.", "The Born charges, as means over directions and each element's atoms, are 5.61 for Te, 3.03 for S and −2.16 for O. A line's dipole needn't follow from the mean Born charges, since their principal values run from 3.93 to 6.99 for Te, from 1.09 to 4.36 for S and from −5.21 to −0.55 for O.", "An imaginary frequency means that in r²SCAN the crystal would distort along that vibration. Moving the atoms along the vibration at 48i cm⁻¹ would lower the space group to Cc."]}, "run_times": {"this_property": ["r²SCAN DFPT Γ-point phonons, permittivity and Born charges with their ground state (12 atoms, 48 k-points, 324-point k-mesh for the density and further k-points of its own for the field's response): 50 s on 16 vCPUs (AMD EPYC)."]}}